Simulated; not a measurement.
{"property": "how strain changes a point defect's energies", "host": "bixbyite Y2O3", "formula": "Y2O3", "defect": "Co on a site of Y", "symbol": "Co_Y", "method": "Plane-wave PAW DFT, in a supercell of 160 sites with one k-point away from Γ, Gaussian smearing of 0.01 eV and no symmetry, at 0 K and without vibrations, dispersion or spin–orbit coupling. Each charge starts from its own lowest site, structure and spin, which a search of many sites, rebonded shapes and random moves had found in r²SCAN and HSE06, without strain. HSE06 relaxed the atoms to 0.005 eV/Å without strain, and to 0.01 at each strain of the series. DD-r²SCAN and r²SCAN each moved the atoms again, without strain. Each method has its own lattice and elastic constants, and its cutoff's middle is 510 eV in HSE06, 570 eV in DD-r²SCAN and 570 eV in r²SCAN. DD-r²SCAN is a dielectric-dependent global hybrid on r²SCAN, whose 26.7% of exact exchange is the inverse of r²SCAN's optical permittivity. Each relaxed cell was searched for lower electronic states, with an open shell's net spin held. A strained one starts from the unstrained structure and magnetic order, so another form may come lower under strain. Dipoles come from the stress less the perfect supercell's, averaged over the defect's own symmetry. Charged formation energies have Kumagai and Oba's correction, with r²SCAN's static permittivity and its slope in the strain. Their dipoles take the band edge's own slope, in place of the program's estimated offset.", "known_error": "Against measurements, and as a share of their mean size, HSE06 missed the volumes of 12 dopants in Si, Ge, GaAs and diamond by 20% on average, the pressure shifts of 16 levels in Si, Ge, GaAs and InP by 19%, and the traceless dipoles of 6 defects in Si and diamond by 26%, with every clear sign right. Most of those levels' shifts are largely the band's own. No other host was checked, and so no oxide or nitride.", "definitions": "Strain and stress are positive in tension. The conventional cell's a lies along x and its b in the plane of x and y, and tensors are listed as xx, yy, zz, yz, xz and xy. The elastic dipole is minus the formation energy's slope in the strain, with the atoms' chemical potentials fixed. The relaxation volume is that energy's slope in the pressure, where 1 Å³ is 6.24 meV/GPa. It's the crystal's change of volume at a fixed number of sites. An atom's listed neighbours are only its nearest, and may leave out bonds that are over about a tenth longer. A charged defect's values depend on where its electrons go, and have the Fermi level tied to the valence band's top unless they name the conduction band. Where a strain splits either edge, dipoles and slopes take its mean, while the series takes the highest valence state and the lowest conduction one. Under biaxial strain the crystal is a film on the named plane with a free face, and under uniaxial stress a bar along the named direction with free sides, both by linear elasticity. Slopes are for the printed orientation under each equivalent plane or direction. The series takes at each sign the one that lowers the energy most, as if the defect could turn. Each charge is oriented and turned by itself, so the difference of two charges' printed slopes needn't be a level's. The values hold only for the printed form and its copies under the host's symmetry. Any form on an unlike site or along an unlike bond wasn't strained, though it can lie close in energy and have slopes of the other sign.", "notes": ["By the search it can also take the charge +1, +2 and +3, at which it wasn't strained.", "All the methods share a supercell and k-point that needn't have the host's symmetry. Where an unpaired electron has nearly equal orbitals to choose from, that can pick one or turn the dipole.", "The series has no value for the charge -2 at any strain, since its run didn't finish."], "host_crystal": {"space_group": "Ia-3", "a_b_c_Å": {"HSE06": [10.587, 10.587, 10.587], "DD-r²SCAN": [10.566, 10.566, 10.566], "r²SCAN": [10.609, 10.609, 10.609]}, "volume_per_atom_Å3": {"HSE06": 14.83, "DD-r²SCAN": 14.75, "r²SCAN": 14.93}, "bulk_modulus_GPa": {"HSE06": 149, "DD-r²SCAN": 156, "r²SCAN": 149}, "elastic_constants_in_HSE06_GPa": {"C11": 226, "C12": 110, "C44": 76}, "band_gap_eV": {"HSE06": 5.69, "DD-r²SCAN": 6.87, "r²SCAN": 4.67}, "gap_under_pressure_meV_per_GPa": {"HSE06": 28.9, "DD-r²SCAN": 29.2, "r²SCAN": 27.2}, "dipole_to_add_per_unit_charge_for_the_conduction_band_in_HSE06_eV": [4.3, 4.3, 4.3, 0.0, 0.0, 0.0]}, "states": [{"charge": 0, "net_spin_μB": 4, "structure_in_HSE06": {"point_group_within_0.04_Å": "-1", "in_words": "One Co has 6 O at 2.02 to 2.17 Å, and lies on a site of Y, which in the perfect crystal has 6 neighbours at a mean 2.28 Å. The largest moments, in μB, are 3.20 on Co, 0.16 on O, 0.16 on O and 0.10 on O.", "nearest_atoms_Å": ["Co 0.00 0.00 0.00", "O 1.32 -0.86 1.26", "O -1.32 0.86 -1.26", "O -0.95 1.33 1.42", "O 0.95 -1.33 -1.42", "O 1.35 1.41 -0.95", "O -1.35 -1.41 0.95"]}, "Bader_charges_and_volumes_in_HSE06": "Co +1.78 e and 8.9 Å³; the perfect host's O -1.49 e and 16.2 Å³; the perfect host's Y +2.23 e and 12.8 Å³", "elastic_dipole_eV": {"HSE06": [-10.5, -12.2, -11.7, 1.7, -0.1, 1.8], "DD-r²SCAN": [-11.7, -13.3, -12.9, 1.6, -0.1, 1.8], "r²SCAN": [-10.4, -12.2, -11.6, 1.5, -0.2, 1.8]}, "relaxation_volume_Å3": {"HSE06": -12.3, "DD-r²SCAN": -13.0, "r²SCAN": -12.2}, "slopes_of_the_formation_energy": {"meV_per_%_of_biaxial_strain": {"(0 0 1)": {"HSE06": 112, "DD-r²SCAN": 121, "r²SCAN": 109}, "(0 1 0)": {"HSE06": 102, "DD-r²SCAN": 113, "r²SCAN": 97}, "(1 0 0)": {"HSE06": 136, "DD-r²SCAN": 145, "r²SCAN": 133}}, "meV_per_%_of_strain_under_uniaxial_stress": {"[1 1 0]": {"HSE06": 23, "DD-r²SCAN": 28, "r²SCAN": 23}, "[1 -1 0]": {"HSE06": 67, "DD-r²SCAN": 70, "r²SCAN": 65}, "[1 0 -1]": {"HSE06": 39, "DD-r²SCAN": 44, "r²SCAN": 37}, "[1 0 1]": {"HSE06": 43, "DD-r²SCAN": 47, "r²SCAN": 42}, "[0 1 -1]": {"HSE06": 75, "DD-r²SCAN": 78, "r²SCAN": 72}, "[0 1 1]": {"HSE06": 35, "DD-r²SCAN": 40, "r²SCAN": 35}}}}, {"charge": -1, "net_spin_μB": 3, "structure_in_HSE06": {"point_group_within_0.04_Å": "-3", "in_words": "One Co has 6 O at 2.25 Å, and lies on a site of Y, which in the perfect crystal has 6 neighbours at a mean 2.28 Å. The largest moments, in μB, are 2.75 on Co.", "nearest_atoms_Å": ["Co 0.00 0.00 0.00", "O -1.37 1.47 -1.01", "O -1.01 -1.37 -1.47", "O 1.37 -1.47 1.01", "O 1.01 1.37 1.47", "O 1.47 1.01 -1.37", "O -1.47 -1.01 1.37"]}, "Bader_charges_and_volumes_in_HSE06": "Co +1.40 e and 11.1 Å³", "elastic_dipole_eV": {"HSE06": [-5.1, -5.1, -5.1, 1.3, -1.3, -1.3], "DD-r²SCAN": [-5.7, -5.7, -5.7, 1.3, -1.3, -1.3], "r²SCAN": [-5.8, -5.8, -5.8, 1.3, -1.3, -1.3]}, "relaxation_volume_Å3": {"HSE06": -5.4, "DD-r²SCAN": -5.8, "r²SCAN": -6.2}, "relaxation_volume_with_the_Fermi_level_at_the_conduction_band_Å3": {"HSE06": -10.1, "DD-r²SCAN": -10.5, "r²SCAN": -10.6}, "slopes_of_the_formation_energy": {"meV_per_%_of_biaxial_strain": {"(0 0 1), (0 1 0), (1 0 0)": {"HSE06": 52, "DD-r²SCAN": 57, "r²SCAN": 58}}, "meV_per_%_of_strain_under_uniaxial_stress": {"[1 1 0], [1 0 1], [0 1 -1]": {"HSE06": 36, "DD-r²SCAN": 39, "r²SCAN": 39}, "[1 -1 0], [1 0 -1], [0 1 1]": {"HSE06": 5, "DD-r²SCAN": 7, "r²SCAN": 7}}}}, {"charge": -2, "net_spin_μB": 2, "structure_in_HSE06": {"point_group_within_0.04_Å": "1", "in_words": "One Co has 3 O at 2.00 to 2.08 Å, and lies 0.87 Å from a site of Y, which in the perfect crystal has 6 neighbours at a mean 2.28 Å. The host's other largest moves are O by 0.35 Å. The largest moments, in μB, are 2.13 on Co.", "nearest_atoms_Å": ["Co 0.00 0.00 0.00", "O -0.49 -1.10 -1.59", "O -0.83 1.36 1.23", "O 1.60 -1.09 0.75", "O 2.09 1.52 -2.26"]}, "Bader_charges_and_volumes_in_HSE06": "Co +0.76 e and 16.3 Å³", "elastic_dipole_eV": {"HSE06": [4.6, 3.9, 3.1, -1.5, -2.5, 1.5], "DD-r²SCAN": [4.3, 3.7, 2.8, -1.3, -2.7, 1.5], "r²SCAN": [3.5, 3.1, 1.9, -1.2, -2.9, 1.5]}, "relaxation_volume_Å3": {"HSE06": 4.2, "DD-r²SCAN": 3.7, "r²SCAN": 3.0}, "relaxation_volume_with_the_Fermi_level_at_the_conduction_band_Å3": {"HSE06": -5.1, "DD-r²SCAN": -5.7, "r²SCAN": -5.7}, "slopes_of_the_formation_energy": {"meV_per_%_of_biaxial_strain": {"(0 0 1)": {"HSE06": -55, "DD-r²SCAN": -52, "r²SCAN": -46}, "(0 1 0)": {"HSE06": -39, "DD-r²SCAN": -35, "r²SCAN": -23}, "(1 0 0)": {"HSE06": -25, "DD-r²SCAN": -21, "r²SCAN": -15}}, "meV_per_%_of_strain_under_uniaxial_stress": {"[1 1 0]": {"HSE06": -39, "DD-r²SCAN": -39, "r²SCAN": -37}, "[1 -1 0]": {"HSE06": -5, "DD-r²SCAN": -3, "r²SCAN": 0}, "[1 0 -1]": {"HSE06": -45, "DD-r²SCAN": -46, "r²SCAN": -44}, "[1 0 1]": {"HSE06": 14, "DD-r²SCAN": 18, "r²SCAN": 26}, "[0 1 -1]": {"HSE06": -28, "DD-r²SCAN": -24, "r²SCAN": -21}, "[0 1 1]": {"HSE06": 8, "DD-r²SCAN": 7, "r²SCAN": 9}}}}], "levels": [{"transition": "(0/-1)", "above_the_valence_band_eV": {"HSE06": 2.11, "DD-r²SCAN": 2.76, "r²SCAN": 1.77}, "growth_of_its_distance_from_the_valence_band_meV_per_GPa": {"HSE06": 43, "DD-r²SCAN": 45, "r²SCAN": 37}, "growth_of_its_distance_from_the_conduction_band_meV_per_GPa": {"HSE06": -14, "DD-r²SCAN": -15, "r²SCAN": -10}}, {"transition": "(-1/-2)", "notes": ["These charges' lowest forms are different centres, on unlike sites. So this level and its shifts hold only if the defect can move from one to the other."], "above_the_valence_band_eV": {"HSE06": 5.05, "DD-r²SCAN": 6.12, "r²SCAN": 3.95}, "growth_of_its_distance_from_the_valence_band_meV_per_GPa": {"HSE06": 60, "DD-r²SCAN": 59, "r²SCAN": 58}, "growth_of_its_distance_from_the_conduction_band_meV_per_GPa": {"HSE06": -31, "DD-r²SCAN": -30, "r²SCAN": -31}}], "agreement_of_the_methods": "Each of the defect's volumes and slopes has 3 methods. Of the 28 that aren't close to zero, they agree on every sign, and their range is a median 12% of the largest size. They agree on the order of the charges' volumes.", "series_in_HSE06": {"hydrostatic_pressure": {"volume_change_%": [-1.5, 0.0, 1.5], "pressure_GPa": [2.31, 0.0, -2.16], "band_gap_eV": [5.75, 5.685, 5.621], "charge_0": {"change_in_formation_energy_meV": [-177, 0, 166], "mean_distance_from_Co_to_its_6_nearest_O_Å": [2.104, 2.118, 2.132]}, "charge_-1": {"change_in_formation_energy_meV": [-80, 0, 72], "mean_distance_from_Co_to_its_6_nearest_O_Å": [2.235, 2.253, 2.27]}, "charge_-2": {"change_in_formation_energy_meV": [null, 0, null], "mean_distance_from_Co_to_its_3_nearest_O_Å": [null, 2.031, null]}, "(0/-1)_above_the_valence_band_eV": [2.208, 2.112, 2.018], "(-1/-2)_between_different_centres_above_the_valence_band_eV": [null, 5.048, null]}, "biaxial_strain_on_(0 0 1)_unless_another_is_named": {"strain_%": [-2.0, -1.0, 0.0, 1.0, 2.0], "stress_GPa": [-4.82, -2.34, 0.0, 2.22, 4.31], "volume_change_per_unit_strain": 1.02, "band_gap_eV": [5.732, 5.714, 5.685, 5.617, 5.537], "rise_of_the_valence_top_beyond_its_mean_slope_meV": [33, 13, 0, 23, 56], "charge_0": {"plane": ["(1 0 0)", "(1 0 0)", null, "(0 1 0)", "(0 1 0)"], "change_in_formation_energy_meV": [-284, -139, 0, 94, 171], "mean_distance_from_Co_to_its_6_nearest_O_Å": [2.104, 2.111, 2.118, 2.13, 2.145]}, "charge_-1": {"change_in_formation_energy_meV": [-164, -72, 0, 22, 16], "mean_distance_from_Co_to_its_6_nearest_O_Å": [2.231, 2.241, 2.253, 2.265, 2.28]}, "charge_-2": {"change_in_formation_energy_meV": [null, null, 0, null, null], "mean_distance_from_Co_to_its_3_nearest_O_Å": [null, null, 2.031, null, null]}, "(0/-1)_above_the_valence_band_eV": [2.231, 2.178, 2.112, 2.039, 1.956], "(-1/-2)_between_different_centres_above_the_valence_band_eV": [null, null, 5.048, null, null]}, "uniaxial_stress_along_[1 1 0]_unless_another_is_named": {"strain_%": [-1.0, 0.0, 1.0], "stress_GPa": [-1.86, 0.0, 1.8], "volume_change_per_unit_strain": 0.41, "band_gap_eV": [5.696, 5.685, 5.658], "rise_of_the_valence_top_beyond_its_mean_slope_meV": [5, 0, 8], "charge_0": {"direction": ["[0 1 -1]", null, "[1 1 0]"], "change_in_formation_energy_meV": [-77, 0, 20], "mean_distance_from_Co_to_its_6_nearest_O_Å": [2.117, 2.118, 2.124]}, "charge_-1": {"direction": ["[1 1 0]", null, "[1 -1 0]"], "change_in_formation_energy_meV": [-46, 0, -6], "mean_distance_from_Co_to_its_6_nearest_O_Å": [2.249, 2.253, 2.258]}, "charge_-2": {"change_in_formation_energy_meV": [null, 0, null], "mean_distance_from_Co_to_its_3_nearest_O_Å": [null, 2.031, null]}, "(0/-1)_above_the_valence_band_eV": [2.142, 2.112, 2.086], "(-1/-2)_between_different_centres_above_the_valence_band_eV": [null, 5.048, null]}}, "run_times": ["HSE06 relaxation and search for lower states of the perfect supercell, in the DFT code (160 atoms): 39 s on one H200.", "HSE06 relaxation and search for lower states, in the DFT code, 3 runs (160 atoms): 2,411 to 5,313 s each on 16 vCPUs (AMD EPYC, AMD EPYC 9755).", "HSE06 relaxations and searches for lower states under strain of the perfect supercell, in the DFT code, 6 runs (160 atoms): 63 to 134 s each on one H200.", "HSE06 relaxations and searches for lower states under strain of the perfect supercell, in the DFT code, 3 runs (160 atoms): 72 to 123 s each on one H100.", "HSE06 relaxations and searches for lower states under strain, in the DFT code, 2 runs (160 atoms): 22,639 to 27,434 s each on 16 vCPUs (Intel Xeon).", "DD-r²SCAN relaxation and search for lower states of the perfect supercell, in the DFT code (160 atoms): 51 s on one H200.", "DD-r²SCAN relaxation and search for lower states, in the DFT code, 3 runs (160 atoms): 93 to 110 s each on one H100.", "r²SCAN relaxation and search for lower states of the perfect supercell, in the DFT code (160 atoms): 117 s on 16 vCPUs (AMD EPYC).", "r²SCAN relaxation and search for lower states, in the DFT code, 3 runs (160 atoms): 317 to 702 s each on 16 vCPUs (AMD EPYC)."]}